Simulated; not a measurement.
{"series": "Paramagnetic pairs with an interstitial Li in α-quartz SiO₂, at the charge -1", "what_changes": "its partner (a small v is a vacancy)", "about": "These values are gathered from the members' own records, and the series may have further members that aren't given here. A pair of members is compared in the methods that have both. The methods disagree on it if two put it in opposite orders, each by more than any stated margin, and it's otherwise too close to tell if one is within that margin. Signs are counted likewise. A percentage is null where the mean size is within the margin. Agreement between methods doesn't show that they're right.", "quantities": [{"quantity": "the principal hyperfine coupling of ¹⁷O, for the shell and along the axis where it's largest in HSE06, in MHz", "methods_and_checks": ["These are calculated by DFT in VASP, in HSE06, a dielectric-dependent PBE0, r²SCAN and PBEsol, all at HSE06's static structure, with no spin–orbit coupling. Even in the hybrids, a small isotropic part can be off by tens of per cent or more for that reason, as each record's tests on radicals show. Each cell has one k-point. For the same spin density a coupling goes as 1/S. Against measured couplings, HSE06's median error in size was 7% for nuclei other than transition-metal guests' own, which passed our check, and 39% for those, which missed it: d³ and d⁵ ions were too small, and the d⁷ and d⁸ ions of Co, Ni and Cu too large."], "members": [{"member": "Al_Si, S = 1/2", "note": "never the lowest charge", "HSE06": -218.0, "DD-PBE0": -226.0, "r²SCAN": -223.0, "PBEsol": -202.0}, {"member": "B_Si, S = 1/2", "note": "never the lowest charge", "HSE06": -232.0, "DD-PBE0": -235.0, "r²SCAN": -238.0, "PBEsol": -224.0}, {"member": "Ga_Si, S = 1/2", "note": "never the lowest charge", "HSE06": -190.0, "DD-PBE0": -196.0, "r²SCAN": -191.0, "PBEsol": -174.0}, {"member": "N_O, S = 1/2", "note": "never the lowest charge", "HSE06": -201.0, "DD-PBE0": -204.0, "r²SCAN": -205.0, "PBEsol": -193.0}], "agreement": {"margin": 1.0, "all methods": {"on_each_member's_sign": {"agree": 4, "disagree": 0}, "on_each_pair's_order": {"agree": 6, "disagree": 0}}, "DD-PBE0 against HSE06": {"on_each_member's_sign": {"agree": 4, "disagree": 0}, "on_each_pair's_order": {"agree": 6, "disagree": 0}, "mean_difference": -5.0, "mean_absolute_difference_as_percent_of_the_mean_size": 2.4, "mean_absolute_difference_in_changes_between_members_as_percent_of_their_mean_size": 12.6}, "r²SCAN against HSE06": {"on_each_member's_sign": {"agree": 4, "disagree": 0}, "on_each_pair's_order": {"agree": 6, "disagree": 0}, "mean_difference": -4.0, "mean_absolute_difference_as_percent_of_the_mean_size": 1.9, "mean_absolute_difference_in_changes_between_members_as_percent_of_their_mean_size": 11.2}, "PBEsol against HSE06": {"on_each_member's_sign": {"agree": 4, "disagree": 0}, "on_each_pair's_order": {"agree": 6, "disagree": 0}, "mean_difference": 12.0, "mean_absolute_difference_as_percent_of_the_mean_size": 5.7, "mean_absolute_difference_in_changes_between_members_as_percent_of_their_mean_size": 22.4}}}, {"quantity": "the principal hyperfine coupling of ²⁹Si, for the shell and along the axis where it's largest in HSE06, in MHz", "methods_and_checks": ["These are calculated by DFT in VASP, in HSE06, a dielectric-dependent PBE0, r²SCAN and PBEsol, all at HSE06's static structure, with no spin–orbit coupling. Even in the hybrids, a small isotropic part can be off by tens of per cent or more for that reason, as each record's tests on radicals show. Each cell has one k-point. For the same spin density a coupling goes as 1/S. Against measured couplings, HSE06's median error in size was 7% for nuclei other than transition-metal guests' own, which passed our check, and 39% for those, which missed it: d³ and d⁵ ions were too small, and the d⁷ and d⁸ ions of Co, Ni and Cu too large."], "members": [{"member": "Al_Si, S = 1/2", "note": "never the lowest charge", "HSE06": -433.0, "DD-PBE0": -431.0, "r²SCAN": -430.0, "PBEsol": -420.0}, {"member": "B_Si, S = 1/2", "note": "never the lowest charge", "HSE06": -806.0, "DD-PBE0": -821.0, "r²SCAN": -801.0, "PBEsol": -746.0}, {"member": "Ga_Si, S = 1/2", "note": "never the lowest charge", "HSE06": -15.8, "DD-PBE0": -13.1, "r²SCAN": -16.3, "PBEsol": -21.3}, {"member": "N_O, S = 1/2", "note": "never the lowest charge", "HSE06": -1045.0, "DD-PBE0": -1066.0, "r²SCAN": -1029.0, "PBEsol": -953.0}], "agreement": {"margin": 1.0, "all methods": {"on_each_member's_sign": {"agree": 4, "disagree": 0}, "on_each_pair's_order": {"agree": 6, "disagree": 0}}, "DD-PBE0 against HSE06": {"on_each_member's_sign": {"agree": 4, "disagree": 0}, "on_each_pair's_order": {"agree": 6, "disagree": 0}, "mean_difference": -7.82, "mean_absolute_difference_as_percent_of_the_mean_size": 1.8, "mean_absolute_difference_in_changes_between_members_as_percent_of_their_mean_size": 2.5}, "r²SCAN against HSE06": {"on_each_member's_sign": {"agree": 4, "disagree": 0}, "on_each_pair's_order": {"agree": 6, "disagree": 0}, "mean_difference": 5.88, "mean_absolute_difference_as_percent_of_the_mean_size": 1.1, "mean_absolute_difference_in_changes_between_members_as_percent_of_their_mean_size": 1.5}, "PBEsol against HSE06": {"on_each_member's_sign": {"agree": 4, "disagree": 0}, "on_each_pair's_order": {"agree": 6, "disagree": 0}, "mean_difference": 39.9, "mean_absolute_difference_as_percent_of_the_mean_size": 7.4, "mean_absolute_difference_in_changes_between_members_as_percent_of_their_mean_size": 9.8}}}]}